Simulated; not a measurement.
{"formula": "Zr2NiN", "space_group": "Cmcm", "property": "orbital make-up of the electronic states", "method": {"name": "r²SCAN, with Löwdin's projections of the states", "program": "our DFT code", "known_error": "In our tests on 61 crystals, our DFT code and VASP agreed within 0.05 eV on a centre and 1 point on a share nine times in ten, but another choice of orbitals often changes a share by 10 to 60% of itself, and typically moves a centre by 0.1 eV, or by 0.3 for an early metal's d and 0.7 for a metal's p."}, "notes": ["Our DFT code projects the states on free atoms' orbitals, made orthogonal by Löwdin's method, and our own script averages over energy, so counts and shares are approximate.", "A shell's centre is the mean energy of the middle 80% of its filled states, over all its element's atoms, and its marks are the means around their 10% and 90% points. Its count includes its share of the bonds, so a formally empty shell has one too.", "What a shell has below the lowest energy that is counted, as in the 2s bands of N, O and F, is left out, so its count can be short.", "Energies are from the Fermi level, and states are counted down to −12 eV. A shell may have gaps between its marks, so its centre is a mean and needn't be a level. Weight in a distant band can pull a mark far out, and the centre too.", "Densities of states are of both spins, and are converged to about 5%, except beside narrow peaks and in dips. Those at the Fermi level are averaged over about 0.1 eV, so beside a steep edge they take in its tail.", "The rest of the states lies in shells that aren't named, such as most elements' outer s, or in no orbital, as between the atoms. Most metals' empty p shells aren't projected on, so their neighbours' counts and shares take in part of that weight."], "values": {"filled_shells": {"Zr 4d": {"electrons_per_atom": 2.8, "centre_eV": -2.76, "lower_mark_eV": -5.6, "upper_mark_eV": -0.4}, "Ni 3d": {"electrons_per_atom": 8.8, "centre_eV": -2.0, "lower_mark_eV": -3.0, "upper_mark_eV": -0.9}, "N 2p": {"electrons_per_atom": 4.1, "centre_eV": -4.98, "lower_mark_eV": -6.1, "upper_mark_eV": -3.3}}, "states_at_the_fermi_level_per_eV_per_atom": 0.67, "mean_states_per_eV_per_atom_in_ranges_from_the_fermi_level": {"−1.5 to 0 eV": 0.82, "−0.3 to 0 eV": 0.48, "0 to 0.3 eV": 0.64, "0 to 1.5 eV": 0.49}, "shares_at_the_fermi_level_percent": {"Zr 4d": 63, "Ni 3d": 15, "N 2p": 6, "the rest": 16}, "states_at_the_fermi_level_per_eV_per_atom_of_its_element": {"Zr 4d": 0.84, "Ni 3d": 0.4, "N 2p": 0.15}}, "structure": {"cell": {"a": 3.252, "b": 15.837, "c": 4.496}, "sites": [["Zr", "4c", 0, 0.0891, 0.25], ["Zr", "4c", 0, 0.2948, 0.25], ["Ni", "4c", 0, 0.4613, 0.25], ["N", "4c", 0, 0.6961, 0.25]], "relaxed_in": "r²SCAN", "starting_structure": "a guess, made by putting other elements into a structure that a learned potential had relaxed, and scaling its cell"}, "ground_state": {"method": "r²SCAN", "program": "our DFT code", "energy_above_hull_meV_per_atom": 89, "magnetic_order": "none"}, "notes_on_the_results": {"notes": ["Within 1.5 eV of the Fermi level the density of states, per eV and atom and averaged over about 0.1 eV, is highest (1.42) at −1.20 eV. It stays above half of that from −1.88 to −0.48 eV, which reaches beyond those 1.5 eV. Within 1.5 eV of the Fermi level it is lowest (0.37) at +0.45 eV."]}, "run_times": {"this_property": ["Our DFT code, r²SCAN single point with density of states (8 atoms, 968 k-points, 6,615-point k-mesh for the density of states): 26 s on 16 vCPUs (AMD EPYC)."]}}